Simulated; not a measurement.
{"property": "nucleation of a metal on a surface: a small cluster, flat against heaped", "metal": "Cu", "atoms": 4, "substrate": "bare β-Si₃N₄(0001)", "series": ["Cu clusters on bare β-Si₃N₄(0001), by the number of atoms", "Clusters of 4 atoms on bare β-Si₃N₄(0001), by the metal", "Clusters of 4 Cu atoms, by the substrate"], "slab": "The slab was cut from the bulk crystal, with five atomic planes. Its lowest layers are held at the bulk's places, and their cut bonds are capped with H. Its top was annealed with the learned potential PET-MAD-S 1.6, and r²SCAN+rVV10 then chose among several forms. Its cell has 123 atoms. This is the cleaved face, whose threefold Si and twofold N atoms have states in the gap. The crystal's own narrow channels run straight through the slab, to its held back. So a structure in which the slab's atoms have moved far can count some of that gain as binding.", "method": "Plane-wave PAW DFT, with a dipole correction, a 2×2 k-mesh and 0.03 eV of Gaussian smearing, from which the energies are extrapolated to none. r²SCAN+rVV10 (cutoff 510 eV) chose the structures. PBEsol (510 eV) and rev-vdW-DF2 (510 eV) relaxed those again wherever they give a value, with no wider search. All are on r²SCAN+rVV10's lattice. HSE06+D3(BJ) (510 eV) gives single points on r²SCAN+rVV10's structures. In the DFT code each final energy had a search for lower electronic states with collinear spins, which doesn't try every magnetic order. There is no spin–orbit, zero-point or thermal term, and no vibrations were calculated. The free atom is in each method's lowest state, which needn't be the real atom's.", "search": "The learned potentials PET-MAD-S v1.6.0 and PET-OMat-S v1.0.0 (with D3) and a third one relaxed 490 random, grown and altered starts, and any that split or came within 4.3 Å of its periodic image was dropped. r²SCAN+rVV10 at 450 eV on a 1×1 k-mesh shifted off Γ began to relax 14 of their low structures, and went on with 4, of which 2 had the full settings. A potential also chose some of the relaxations' steps, but every structure here ends on DFT's own forces (at most 0.06 eV/Å, or 0.08 in the other relaxed methods).", "definitions": "A cluster is heaped if an atom sits on top of others, or stands over 1.2 Å above one and clearly further from the slab, so an upright one counts. Any other is called flat, and can be tilted, puckered or even three-dimensional. Either may be a saddle. One under which a bond of the slab has parted counts apart, as reacted. Reactions, alloying and defects weren't searched for. But for their difference, the energies are of the lower of flat and heaped, and a positive binding is a gain.", "known_errors": "This method missed our own marks against measurements. In r²SCAN+rVV10, dimers' binding on metals had a median error of 47% (0.09 eV; always guessing the measured median gives 34%), too strong in 6 of 14, with the right sign in 10 of 11 changes over 0.1 eV. Lone atoms' binding, nearly all on metals, had a median error of 26% (0.53 eV; always guessing the measured median gives 15%), too strong in 21 of 26, with the right sign in 48 of 62 changes over 0.1 eV. Whether the flat cluster of six is the lower gave the observed wetting in 50 of 59 pairs, and wrongly said 'wets' in 9 and 'does not wet' in 0, while guessing that metals alone are wetted gets 50. No nitride, silica or passivated face was among these. A search of twice the effort from another seed, on 25 random pairs of this sort, ended over 0.1 eV lower for 8 of 129 structures and as much higher for 1 (by at most 1.2 eV, or 11% of that one's binding against free atoms). It found 6 forms that the first hadn't, and missed 3. With a denser mesh (and a metal one layer thicker) or a wider sheet, the binding per atom of 12 clusters of four against free atoms moved by at most 0.09 eV (2%). Heaped less flat moved by at most 0.11 eV (10% of its mean size), but for one case whose new search missed the lowest heap, by 2.0 eV.", "doubts": ["Some of these results are doubtful; see the notes after them."], "energies_eV": {"heaped less flat, for the whole cluster (positive if flat is lower)": {"r²SCAN+rVV10": 0.65, "PBEsol": 0.58, "rev-vdW-DF2": 0.44, "HSE06+D3(BJ)": 0.84}, "binding per atom, against lone adatoms": {"r²SCAN+rVV10": 0.18, "PBEsol": 0.2, "rev-vdW-DF2": 0.27, "HSE06+D3(BJ)": 0.15}, "binding of the last atom, against a lone adatom": {"r²SCAN+rVV10": 0.44, "PBEsol": 0.54, "rev-vdW-DF2": 0.55}, "energy per atom over the bulk metal": {"r²SCAN+rVV10": 0.28, "PBEsol": 0.27, "rev-vdW-DF2": 0.21}, "binding per atom, against free atoms": {"r²SCAN+rVV10": 3.85, "PBEsol": 3.81, "rev-vdW-DF2": 3.39, "HSE06+D3(BJ)": 3.36}, "binding against two clusters, of 2 and 2 atoms": {"r²SCAN+rVV10": 0.56, "PBEsol": 0.36, "rev-vdW-DF2": 0.35, "HSE06+D3(BJ)": 0.25}}, "agreement_on_the_sign": {"heaped less flat, for the whole cluster (positive if flat is lower)": "all 4 methods agree", "binding per atom, against lone adatoms": "all 4 methods agree"}, "structures_in_r²SCAN+rVV10": {"surface_cell_ang": [[13.16, 0.0], [-6.58, 11.4]], "flat": {"shape": "planar", "raised_atoms": 0, "distances_between_neighbours_ang": [2.37, 2.38, 2.48, 2.51], "each_atom's_nearest_in_the_slab_ang": ["N 1.89", "N 1.96", "N 1.92", "N 1.91"], "heights_over_the_clean_slab's_highest_atom_but_H_ang": [0.99, 0.76, 1.0, 0.94], "largest_move_of_a_slab_atom_but_H_ang": 0.39, "bader_charge_e": 0.96, "atoms'_Hirshfeld_moments_muB": [0.4, 0.0, 0.4, 0.2], "moment_of_the_cell_muB": 2.0, "highest_filled_and_lowest_empty_level_on_the_mesh_from_the_vacuum_eV": [-5.26, -4.78], "binding_within_the_cluster_lifted_off_and_frozen_eV": 5.91, "binding_of_that_frozen_cluster_to_the_slab_eV": 9.5, "distance_to_its_periodic_image_ang": 8.9, "atoms_from_its_middle_ang": ["Cu 0.07 -1.89 0.07", "Cu -2.12 1.72 -0.16", "Cu -0.04 0.62 0.07", "Cu 2.09 -0.46 0.02"], "nearest_slab_atoms_ang": ["N -1.37 -1.95 -1.16", "N 2.94 -1.65 -1.21", "N 0.37 1.97 -1.23", "N -3.75 2.22 -1.12", "Si -1.95 -0.36 -1.12", "Si 2.01 1.56 -1.12", "Si 1.78 -2.86 -1.16", "N -1.60 0.45 -2.65", "Si -4.59 0.84 -1.38", "Si -0.59 1.88 -2.64", "Si 3.32 -0.76 -2.61", "N -1.63 3.26 -2.60", "N -3.77 -0.58 -0.93", "Si -0.92 -2.80 -2.58", "N 2.58 0.82 -2.62", "N 0.82 -2.99 -2.62", "Si -3.33 3.07 -2.57"]}, "heaped": {"shape": "three-dimensional", "raised_atoms": 1, "distances_between_neighbours_ang": [2.35, 2.35, 2.35, 2.45, 2.45, 2.45], "each_atom's_nearest_in_the_slab_ang": ["N 1.88", "N 1.88", "N 4.01", "N 1.88"], "heights_over_the_clean_slab's_highest_atom_but_H_ang": [1.02, 1.02, 2.9, 1.02], "largest_move_of_a_slab_atom_but_H_ang": 0.32, "bader_charge_e": 0.78, "atoms'_Hirshfeld_moments_muB": [0.2, 0.2, 0.1, 0.2], "moment_of_the_cell_muB": 2.0, "highest_filled_and_lowest_empty_level_on_the_mesh_from_the_vacuum_eV": [-5.15, -4.54], "binding_within_the_cluster_lifted_off_and_frozen_eV": 6.02, "binding_of_that_frozen_cluster_to_the_slab_eV": 8.74, "distance_to_its_periodic_image_ang": 11.0, "atoms_from_its_middle_ang": ["Cu -0.63 -1.27 -0.47", "Cu 1.41 0.09 -0.47", "Cu 0.00 0.00 1.41", "Cu -0.78 1.18 -0.47"], "nearest_slab_atoms_ang": ["N 2.24 -1.00 -1.76", "N -0.25 2.44 -1.76", "N -1.98 -1.44 -1.76", "Si 1.15 -2.29 -1.75", "Si -2.55 0.15 -1.75", "Si 1.41 2.14 -1.75", "Si -1.51 -2.26 -3.19", "Si -1.20 2.44 -3.19", "Si 2.72 -0.18 -3.19", "N 0.22 -2.43 -3.21", "N -2.21 1.02 -3.21", "N 1.99 1.40 -3.21"]}}, "states_in_HSE06+D3(BJ)": {"flat": {"moment_of_the_cell_muB": -2.0, "highest_filled_and_lowest_empty_level_on_the_mesh_from_the_vacuum_eV": [-5.56, -4.38]}, "heaped": {"moment_of_the_cell_muB": 2.0, "highest_filled_and_lowest_empty_level_on_the_mesh_from_the_vacuum_eV": [-5.47, -4.22]}, "clean slab": {"band_edges_from_the_vacuum_on_a_3x3_mesh_through_Gamma_eV": [-6.75, -3.02]}, "D3's_part_of_heaped_less_flat_which_can_jump_with_coordination_eV": 0.21}, "lone_adatom": {"binding_against_the_free_atom_eV": {"r²SCAN+rVV10": 3.68, "PBEsol": 3.6, "rev-vdW-DF2": 3.12, "HSE06+D3(BJ)": 3.21}, "in_r²SCAN+rVV10": {"each_atom's_nearest_in_the_slab_ang": ["N 1.97, N 2.01"], "heights_over_the_clean_slab's_highest_atom_but_H_ang": [0.05], "largest_move_of_a_slab_atom_but_H_ang": 0.39, "bader_charge_e": 0.6, "atoms'_Hirshfeld_moments_muB": [0.0], "moment_of_the_cell_muB": 1.0, "highest_filled_and_lowest_empty_level_on_the_mesh_from_the_vacuum_eV": [-5.14, -3.83]}}, "free_atom's_unpaired_electrons": {"r²SCAN+rVV10": 1.0, "PBEsol": 1.0, "rev-vdW-DF2": 1.0, "HSE06+D3(BJ)": 1.0}, "bulk_metal_cohesive_energy_eV": {"r²SCAN+rVV10": 4.14, "PBEsol": 4.08, "rev-vdW-DF2": 3.6}, "clean_slab_in_r²SCAN+rVV10": {"band_edges_from_the_vacuum_on_a_3x3_mesh_through_Gamma_eV": [-6.19, -3.34]}, "other_runs": "Those of the lone adatom, the clean slab and the other references are in this pair's record of two atoms, and each smaller cluster's in its own.", "notes_on_the_results": {"doubts": ["The program questioned the state or energy of the heaped cluster in HSE06+D3(BJ) (unconfirmed_state)."]}, "run_times": ["relaxations with a learned potential, and not DFT, 5 runs (127 atoms): 1 to 25 s each on one shared H100.", "search for a cluster's structures on the learned potential PET-MAD-S v1.6.0 (127 atoms): 2,011 s on 8 vCPUs (AMD EPYC).", "search for a cluster's structures on the learned potential PET-OMat-S v1.0.0 (127 atoms): 1,155 s on 8 vCPUs (AMD EPYC).", "r²SCAN+rVV10 points of a first look at a cluster, in the DFT code, 8 runs (127 atoms): 88 to 337 s each on 8 vCPUs (AMD EPYC, Intel Xeon).", "r²SCAN+rVV10 points of a first look at a cluster (first steps chosen on PET-MAD-S v1.6.0, corrected to them), in the DFT code, 4 runs (127 atoms): 158 to 230 s each on 8 vCPUs (AMD EPYC, Intel Xeon).", "r²SCAN+rVV10 points of a first look at a cluster (first steps chosen on PET-OMat-S v1.0.0, corrected to them), in the DFT code, 2 runs (127 atoms): 159 to 226 s each on 8 vCPUs (Intel Xeon).", "r²SCAN+rVV10 points that relax a cluster (first steps chosen on PET-OMat-S v1.0.0, corrected to them), in the DFT code (127 atoms): 111 s on 8 vCPUs (Intel Xeon).", "r²SCAN+rVV10 points that relax a cluster, in the DFT code, 3 runs (127 atoms): 191 to 817 s each on 8 vCPUs (Intel Xeon).", "r²SCAN+rVV10 points that relax a cluster, with the search for lower states (first steps chosen on PET-OMat-S v1.0.0, corrected to them), in the DFT code (127 atoms): 906 s on 16 vCPUs (AMD EPYC).", "r²SCAN+rVV10 points that relax a cluster, with the search for lower states, in the DFT code (127 atoms): 469 s on 16 vCPUs (AMD EPYC).", "PBEsol points that relax a cluster, with the search for lower states (first steps chosen on PET-OMat-S v1.0.0, corrected to them), in the DFT code (127 atoms): 374 s on 16 vCPUs (AMD EPYC).", "rev-vdW-DF2 points that relax a cluster, with the search for lower states (first steps chosen on PET-OMat-S v1.0.0, corrected to them), in the DFT code (127 atoms): 407 s on 16 vCPUs (AMD EPYC).", "HSE06+D3(BJ) single point of a cluster on its slab, with the search for lower states, in the DFT code, 2 runs (127 atoms): 82 to 88 s each on one H200.", "r²SCAN+rVV10 single points of a cluster lifted off its slab, with the search for lower states, in the DFT code, 2 runs (4 atoms): 125 to 227 s each on 8 vCPUs (Intel Xeon).", "PBEsol points that relax a cluster, with the search for lower states, in the DFT code (127 atoms): 312 s on 16 vCPUs (AMD EPYC).", "rev-vdW-DF2 points that relax a cluster, with the search for lower states, in the DFT code (127 atoms): 447 s on 16 vCPUs (AMD EPYC)."]}